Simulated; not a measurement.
{"property": "nucleation of a metal on a surface: a small cluster, flat against heaped", "metal": "Mn", "atoms": 2, "substrate": "bare ZrN(100)", "series": ["Mn clusters on bare ZrN(100), by the number of atoms", "Clusters of 2 atoms on bare ZrN(100), by the metal", "Clusters of 2 Mn atoms, by the substrate"], "slab": "The slab was cut from the bulk crystal, with 4 atomic layers. The lowest 2 are held at the bulk's places. Its cell has 104 atoms. ", "method": "Plane-wave PAW DFT, with a dipole correction, a 3×3 k-mesh and 0.15 eV of Gaussian smearing, from which the energies are extrapolated to none. r²SCAN+rVV10 (cutoff 510 eV) chose the structures. RPBE (510 eV) and PBEsol (510 eV) relaxed those again wherever they give a value, with no wider search. All are on r²SCAN+rVV10's lattice. In the DFT code each final energy had a search for lower electronic states with collinear spins, which doesn't try every magnetic order. There is no spin–orbit, zero-point or thermal term, and no vibrations were calculated. The free atom is in each method's lowest state, which needn't be the real atom's.", "search": "The learned potentials PET-MAD-S v1.6.0 and PET-OMat-S v1.0.0 (with D3) and a third one relaxed 350 random, grown and altered starts, and any that split or came within 4.3 Å of its periodic image was dropped. r²SCAN+rVV10 at 450 eV on a 2×2 k-mesh shifted off Γ began to relax 3 of their low structures, and went on with 2, of which 1 had the full settings. A potential also chose some of the relaxations' steps, but every structure here ends on DFT's own forces (at most 0.06 eV/Å, or 0.08 in the other relaxed methods).", "definitions": "A cluster is heaped if an atom sits on top of others, or stands over 1.2 Å above one and clearly further from the slab, so an upright one counts. Any other is called flat, and can be tilted, puckered or even three-dimensional. Either may be a saddle. One under which a bond of the slab has parted counts apart, as reacted. Reactions, alloying and defects weren't searched for. But for their difference, the energies are of the lower of flat and heaped, and a positive binding is a gain.", "known_errors": "This method missed our own marks against measurements. In r²SCAN+rVV10, dimers' binding on metals had a median error of 47% (0.09 eV; always guessing the measured median gives 34%), too strong in 6 of 14, with the right sign in 10 of 11 changes over 0.1 eV. Lone atoms' binding, nearly all on metals, had a median error of 26% (0.53 eV; always guessing the measured median gives 15%), too strong in 21 of 26, with the right sign in 48 of 62 changes over 0.1 eV. Whether the flat cluster of six is the lower gave the observed wetting in 50 of 59 pairs, and wrongly said 'wets' in 9 and 'does not wet' in 0, while guessing that metals alone are wetted gets 50. No nitride, silica or passivated face was among these. A search of twice the effort from another seed, on 25 random pairs of this sort, ended over 0.1 eV lower for 8 of 129 structures and as much higher for 1 (by at most 1.2 eV, or 11% of that one's binding against free atoms). It found 6 forms that the first hadn't, and missed 3. With a denser mesh (and a metal one layer thicker) or a wider sheet, the binding per atom of 12 clusters of four against free atoms moved by at most 0.09 eV (2%). Heaped less flat moved by at most 0.11 eV (10% of its mean size), but for one case whose new search missed the lowest heap, by 2.0 eV.", "energies_eV": {"binding per atom, against lone adatoms": {"r²SCAN+rVV10": 0.28, "RPBE": 0.33, "PBEsol": 0.51}, "binding of the last atom, against a lone adatom": {"r²SCAN+rVV10": 0.55, "RPBE": 0.66, "PBEsol": 1.01}, "binding per atom, against free atoms": {"r²SCAN+rVV10": 2.4, "RPBE": 1.79, "PBEsol": 2.81}}, "agreement_on_the_sign": {"binding per atom, against lone adatoms": "all 3 methods agree"}, "forms_not_found": {"heaped": "The potentials' search gave no heaped structure, so DFT tried none."}, "structures_in_r²SCAN+rVV10": {"surface_cell_ang": [[11.67, 0.0], [0.0, 11.67]], "flat": {"shape": "a line", "raised_atoms": 0, "distances_between_neighbours_ang": [2.85], "each_atom's_nearest_in_the_slab_ang": ["N 2.05", "N 2.05"], "heights_over_the_clean_slab's_highest_atom_but_H_ang": [1.94, 1.94], "largest_move_of_a_slab_atom_but_H_ang": 0.13, "bader_charge_e": -0.16, "atoms'_Hirshfeld_moments_muB": [4.6, 4.6], "moment_of_the_cell_muB": 8.8, "work_function_eV": 3.42, "binding_within_the_cluster_lifted_off_and_frozen_eV": 0.48, "binding_of_that_frozen_cluster_to_the_slab_eV": 4.32, "distance_to_its_periodic_image_ang": 9.4, "atoms_from_its_middle_ang": ["Mn 1.19 -0.79 0.00", "Mn -1.19 0.79 0.00"], "nearest_slab_atoms_ang": ["N -1.33 0.89 -2.05", "N 1.33 -0.89 -2.05", "Zr 0.95 1.42 -1.99", "Zr -0.95 -1.42 -1.99", "Zr -1.81 3.17 -2.00", "Zr 1.81 -3.17 -2.00", "Zr -3.63 0.45 -2.00", "Zr 3.63 -0.45 -2.00"]}}, "lone_adatom": {"binding_against_the_free_atom_eV": {"r²SCAN+rVV10": 2.12, "RPBE": 1.47, "PBEsol": 2.3}, "in_r²SCAN+rVV10": {"each_atom's_nearest_in_the_slab_ang": ["N 2.04"], "heights_over_the_clean_slab's_highest_atom_but_H_ang": [1.95], "largest_move_of_a_slab_atom_but_H_ang": 0.09, "bader_charge_e": -0.18, "atoms'_Hirshfeld_moments_muB": [4.7], "moment_of_the_cell_muB": 4.5, "work_function_eV": 2.99}}, "free_atom's_unpaired_electrons": {"r²SCAN+rVV10": 5.0, "RPBE": 5.0, "PBEsol": 5.0}, "clean_slab_in_r²SCAN+rVV10": {"work_function_eV": 2.29}, "run_times": ["relaxations with a learned potential, and not DFT, 3 runs (105 to 106 atoms): 4 to 13 s each on one shared H100.", "search for a cluster's structures on the learned potential PET-MAD-S v1.6.0, 2 runs (105 to 106 atoms): 145 to 888 s each on 8 vCPUs (AMD EPYC, Intel Xeon).", "search for a cluster's structures on the learned potential PET-OMat-S v1.0.0, 2 runs (105 to 106 atoms): 161 to 499 s each on 8 vCPUs (AMD EPYC).", "r²SCAN+rVV10 points of a first look at a cluster, in the DFT code, 2 runs (105 to 106 atoms): 237 to 534 s each on 16 vCPUs (AMD EPYC 9755).", "r²SCAN+rVV10 points of a first look at a cluster (first steps chosen on PET-MAD-S v1.6.0, corrected to them), in the DFT code, 2 runs (105 to 106 atoms): 233 to 338 s each on 16 vCPUs (AMD EPYC, Intel Xeon 6975P-C).", "r²SCAN+rVV10 points of a first look at a cluster (first steps chosen on PET-OMat-S v1.0.0, corrected to them), in the DFT code, 2 runs (105 to 106 atoms): 209 to 559 s each on 16 vCPUs (Intel Xeon 6975P-C).", "r²SCAN+rVV10 points that relax a cluster (first steps chosen on PET-OMat-S v1.0.0, corrected to them), in the DFT code (106 atoms): 296 s on 16 vCPUs (AMD EPYC).", "r²SCAN+rVV10 points that relax a cluster (first steps chosen on PET-MAD-S v1.6.0, corrected to them), in the DFT code, 2 runs (105 to 106 atoms): 273 to 1,300 s each on 16 vCPUs (AMD EPYC, Intel Xeon).", "r²SCAN+rVV10 points that relax a cluster, with the search for lower states (first steps chosen on PET-OMat-S v1.0.0, corrected to them), in the DFT code (106 atoms): 969 s on 32 vCPUs (AMD EPYC).", "RPBE points that relax a cluster, with the search for lower states (first steps chosen on PET-OMat-S v1.0.0, corrected to them), in the DFT code (106 atoms): 545 s on 32 vCPUs (AMD EPYC).", "PBEsol points that relax a cluster, with the search for lower states (first steps chosen on PET-OMat-S v1.0.0, corrected to them), in the DFT code (106 atoms): 1,515 s on 32 vCPUs (Intel Xeon).", "r²SCAN+rVV10 single points of a cluster lifted off its slab, with the search for lower states, in the DFT code (2 atoms): 219 s on 8 vCPUs (Intel Xeon).", "r²SCAN+rVV10 relaxation of a clean slab (104 atoms): 687 s on 16 vCPUs (AMD EPYC).", "test of whether clusters break a slab's bonds, on the learned potential PET-MAD-S v1.6.0 (108 atoms): 155 s on 4 vCPUs (AMD EPYC).", "test of whether clusters break a slab's bonds, on the learned potential PET-OMat-S v1.0.0 (108 atoms): 100 s on 4 vCPUs (AMD EPYC).", "drawing of a cluster's random starts, 14 runs (105 to 110 atoms): 3 to 4 s each on 4 vCPUs (AMD EPYC, Intel Xeon).", "r²SCAN+rVV10 points that relax a cluster, with the search for lower states (first steps chosen on PET-MAD-S v1.6.0, corrected to them), in the DFT code (105 atoms): 532 s on 32 vCPUs (AMD EPYC).", "RPBE relaxation of a clean slab, 2 runs (104 atoms): 42 to 784 s each on 16 vCPUs (AMD EPYC).", "RPBE points that relax a cluster, with the search for lower states (first steps chosen on PET-MAD-S v1.6.0, corrected to them), in the DFT code (105 atoms): 187 s on 32 vCPUs (AMD EPYC).", "PBEsol relaxation of a clean slab, 2 runs (104 atoms): 45 to 915 s each on 16 vCPUs (AMD EPYC).", "PBEsol points that relax a cluster, with the search for lower states (first steps chosen on PET-MAD-S v1.6.0, corrected to them), in the DFT code (105 atoms): 548 s on 32 vCPUs (Intel Xeon).", "r²SCAN+rVV10 single point of a clean slab, with the search for lower states, in the DFT code (104 atoms): 641 s on 16 vCPUs (AMD EPYC).", "r²SCAN+rVV10 states of a free atom in the DFT code (1 atoms): 39 s on 8 vCPUs (AMD EPYC).", "RPBE single point of a clean slab, with the search for lower states, in the DFT code (104 atoms): 380 s on 16 vCPUs (AMD EPYC).", "RPBE states of a free atom in the DFT code (1 atoms): 37 s on 8 vCPUs (Intel Xeon).", "PBEsol single point of a clean slab, with the search for lower states, in the DFT code (104 atoms): 379 s on 16 vCPUs (AMD EPYC).", "PBEsol states of a free atom in the DFT code (1 atoms): 24 s on 8 vCPUs (Intel Xeon)."]}